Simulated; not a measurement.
{"formula": "Rb6Be8O11", "space_group": "P-1", "property": "effective masses", "method": {"name": "r²SCAN without spin–orbit coupling or phonons, as the bare bands' conductivity masses, averaged over each edge's carriers at 300 K", "program": "The DFT code and BoltzTraP2 26.3.1", "known_error": "We have no test on bands as narrow as its holes', whose masses depend strongly on the functional, and whose real carriers often hop as small polarons, while in our tests the electrons' masses of 12 semiconductors were 8% off HSE06's."}, "notes": ["A carrier's mass is the harmonic mean over directions.", "The distance to the next band is the least at one k-point, among the states within 0.1 eV of the edge.", "Values are capped at 50 mₑ. A heavier mass is only rough, and the interpolation's noise can make it far too light.", "Coordinates of k are in the reciprocal axes of the conventional cell.", "The remaining notes are on the crystal's structure and ground state.", "The gap in r²SCAN is typically 20 to 30% too narrow, by our tests."], "values": {"electron_mass_mₑ": 0.52, "electron_masses_by_direction_mₑ": {"at 9° from [110]": 0.46, "at 9° from [1−1−1]": 0.53, "at 13° from [101]": 0.58}, "electron_density_of_states_mass_mₑ": 0.51, "effective_density_of_conduction_states_at_300_K_per_cm3": 9.2e+18, "conduction_bottom_at": "Γ", "distance_to_the_next_conduction_band_eV": 1.53, "hole_mass_mₑ": 10, "hole_masses_by_direction_mₑ": {"along [101]": 4.0, "at 23° from [10−1]": 28, "at 3° from the normal to the ac plane": "over 50"}, "hole_density_of_states_mass_mₑ": 10, "effective_density_of_valence_states_at_300_K_per_cm3": 8.5e+20, "valence_top_at": "zone-boundary point k = (0.5, 0.5, −0.5)", "distance_to_the_next_valence_band_eV": 0.04}, "structure": {"cell": {"a": 6.038, "b": 7.129, "c": 8.925, "alpha": 100.11, "beta": 100.12, "gamma": 95.54}, "sites": [["Rb", "2i", 0.0212, 0.7764, 0.4193], ["Rb", "2i", 0.2383, 0.3729, 0.0242], ["Rb", "2i", 0.2568, 0.8096, 0.8049], ["Be", "2i", 0.1664, 0.968, 0.1439], ["Be", "2i", 0.4244, 0.1126, 0.4323], ["Be", "2i", 0.4875, 0.774, 0.2563], ["Be", "2i", 0.4679, 0.4782, 0.6019], ["O", "1a", 0, 0, 0], ["O", "2i", 0.199, 0.1003, 0.3043], ["O", "2i", 0.2945, 0.7873, 0.1236], ["O", "2i", 0.407, 0.0552, 0.6082], ["O", "2i", 0.4392, 0.6576, 0.5263], ["O", "2i", 0.4102, 0.4224, 0.746]], "relaxed_in": "r²SCAN", "starting_structure": "a guess, made by putting other elements into another crystal's structure, and relaxing or resizing it with learned potentials"}, "ground_state": {"method": "r²SCAN", "program": "dft", "energy_above_hull_meV_per_atom": 23, "magnetic_order": "none"}, "notes_on_the_results": {"notes": ["Holes, whose edge lies at the zone-boundary point k = (0.5, 0.5, −0.5): 4.00 mₑ along [101], 27.6 at 23° from [10−1] and 210 at 3° from the normal to the ac plane, with a harmonic mean of 10.3. Their density-of-states mass, with all bands and valleys, is 10.4 mₑ. At the edge's own wavevector, the next band lies 0.28 eV lower. Among the states within 0.1 eV of the edge, that vertical distance falls to about 0.04 eV."]}, "run_times": {"this_property": ["r²SCAN single point with band energies, 5 runs (25 atoms, 30 k-points): from 17 s (bands at 320 k-points) to 26 s (bands at 300 k-points) on 16 vCPUs, summing to 1.7 min.", "BoltzTraP2, band interpolation and Boltzmann transport (25 atoms, 6 bands, 601 irreducible k-points): 7 s on 4 vCPUs (AMD EPYC).", "Together these used 27 vCPU-minutes."]}}